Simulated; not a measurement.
{"formula": "SrGa5", "space_group": "I4/mmm", "property": "orbital make-up of the electronic states", "method": {"name": "r²SCAN, with Löwdin's projections of the states", "program": "our DFT code", "known_error": "In our tests on 61 crystals, our DFT code and VASP agreed within 0.05 eV on a centre and 1 point on a share nine times in ten, but another choice of orbitals often changes a share by 10 to 60% of itself, and typically moves a centre by 0.1 eV, or by 0.3 for an early metal's d and 0.7 for a metal's p."}, "notes": ["Our DFT code projects the states on free atoms' orbitals, made orthogonal by Löwdin's method, and our own script averages over energy, so counts and shares are approximate.", "A shell's centre is the mean energy of the middle 80% of its filled states, over all its element's atoms, and its marks are the means around their 10% and 90% points. Its count includes its share of the bonds, so a formally empty shell has one too.", "Energies are from the Fermi level, and states are counted down to −17 eV. A shell may have gaps between its marks, so its centre is a mean and needn't be a level. Weight in a distant band can pull a mark far out, and the centre too.", "Densities of states are of both spins, and are converged to about 5%, except beside narrow peaks and in dips. Those at the Fermi level are averaged over about 0.1 eV, so beside a steep edge they take in its tail.", "The rest of the states lies in shells that aren't named, such as most elements' outer s, or in no orbital, as between the atoms. Most metals' empty p shells aren't projected on, so their neighbours' counts and shares take in part of that weight.", "The empty d shell of Sr is projected on for the shares, and not for the counts.", "The d shell of Sr is wide enough to take in part of the neighbours' states, so its weight at the Fermi level can be too high."], "structure": {"cell": {"a": 4.398, "c": 26.071}, "sites": [["Sr", "4e", 0, 0, 0.1497], ["Ga", "4d", 0, 0.5, 0.25], ["Ga", "4e", 0, 0, 0.3042], ["Ga", "4e", 0, 0, 0.4014], ["Ga", "8g", 0, 0.5, 0.047]], "relaxed_in": "r²SCAN", "starting_structure": "a guess, made by putting other elements into another crystal's structure, and relaxing or resizing it with learned potentials"}, "values": {"filled_shells": {"Ga 4s": {"electrons_per_atom": 1.1, "centre_eV": -6.69, "lower_mark_eV": -10.0, "upper_mark_eV": -2.5}, "Ga 4p": {"electrons_per_atom": 2.2, "centre_eV": -3.49, "lower_mark_eV": -8.3, "upper_mark_eV": -0.9}}, "states_at_the_fermi_level_per_eV_per_atom": 0.27, "mean_states_per_eV_per_atom_in_ranges_from_the_fermi_level": {"−1.5 to 0 eV": 0.3, "−0.3 to 0 eV": 0.2, "0 to 0.3 eV": 0.27, "0 to 1.5 eV": 0.35}, "shares_at_the_fermi_level_percent": {"Ga 4p": 63, "Sr 4d": 18, "Ga 4s": 16, "the rest": 3}, "states_at_the_fermi_level_per_eV_per_atom_of_its_element": {"Sr 4d": 0.29, "Ga 4s": 0.05, "Ga 4p": 0.2}}, "ground_state": {"method": "r²SCAN", "program": "our DFT code", "energy_above_hull_meV_per_atom": 24, "magnetic_order": "none"}, "notes_on_the_results": {"notes": ["Within 1.5 eV of the Fermi level the density of states, per eV and atom and averaged over about 0.1 eV, is highest (0.62) at +1.30 eV. Within 1.5 eV of the Fermi level it is lowest (0.14) at −0.30 eV."]}, "run_times": {"this_property": ["Our DFT code, r²SCAN single point with density of states, 2 runs (12 atoms, 8×8×8 k-mesh, 15×15×15 k-mesh for the density of states): 43 to 45 s each on 16 vCPUs (AMD EPYC).", "Of these, the runs added for the analysis of the shells (methods run: r²SCAN) used 12 vCPU-minutes.", "Of these, the runs added for the analysis of the Fermi level (methods run: r²SCAN) used 11 vCPU-minutes.", "A calculation may also rest on runs that weren't added for it."]}}